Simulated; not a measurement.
{"property": "energy of slip along a plane", "host": "GaN", "host_structure": "wurtzite", "slip": "slip by 1/3[1 -1 0 0] on (0 0 0 1), in the glide set", "series": ["The slip by 1/3[1 -1 0 0] on (0 0 0 1), in the glide set in wurtzite crystals", "Slip in wurtzite GaN"], "definition": "It's the generalised stacking-fault energy: the excess over the perfect crystal, for each unit of area, as the crystal above a plane slips on that below. Its highest value is the unstable fault energy, and isn't a dislocation's Peierls barrier. On the straight path the atoms and the cell relax only along the normal. No atom relaxes along the vector, and the plane keeps its smallest cell, so a lower route may exist. Where the plane has unlike gaps between its layers of atoms, the curve is for one of them, which the structure shows.", "method": "r²SCAN, with plane waves and PAW, in a leaning periodic cell of 16 atoms with no vacuum, and one slip plane in its 21 Å. The learned potential PET-MAD mapped 77 shifts, up to 0.6 Å to either side of the straight path. It found no route over 4% lower, and r²SCAN's top fell by under 2% when it was shaken and freed sideways. The plane waves faded out smoothly about a cutoff of 510 eV, with Gaussian smearing of 0.05 eV, and energies are taken to zero width. It was relaxed on 9×9×1 k-points, and its energy is on 14×14×1. The DFT code's search for lower electronic states ran on each final structure, and included magnetic ones. HSE06, PBEsol and LDA repeated the highest points and the end as single points on r²SCAN's structures, at 480, 480 and 480 eV. The structures were scaled by 1.000 for PBEsol and 0.991 for LDA, which brings the pure host to that functional's own volume. HSE06 took the coarser mesh, and its energies add r²SCAN's change from that to the finer one. There is no spin–orbit coupling, and no vibration or temperature. Neighbours are listed out to 2.37 Å, or to 1.22 times the nearest one's distance if that is more.", "known_errors": "The energy of slip hasn't been checked against measurements. Cells half as long again moved six curves' tops by 0.3% on average. A search on a wider grid, with about four times the points, found no lower unbroken path for any of 20 curves drawn at random.", "geometry_r2SCAN": {"vector_in_the_printed_cells_ang": [0.0, 1.838, 0.0], "its_length_ang": 1.838, "gap_between_the_atomic_planes_ang": 0.639}, "straight_path": {"highest_energy_mJ_per_m2": {"r2SCAN": 1913, "HSE06": 1946, "PBEsol": 1836, "LDA": 1952}, "agreement": "The methods agree on the sign. They span 116, or 6% of their mean size.", "its_share_of_the_vector": 0.5, "steepest_slope_r2SCAN_GPa": 33.35, "curve_r2SCAN": {"share_of_the_vector": [0.1, 0.2, 0.3, 0.4, 0.5, 0.6, 0.7, 0.8, 0.9, 1.0], "energy_mJ_per_m2": [303, 892, 1435, 1789, 1913, 1803, 1463, 931, 351, 52.4], "restoring_stress_GPa": [28.25, 32.81, 25.11, 13.12, 0.4, -12.35, -24.42, -32.25, -27.91, 0.0], "expansion_along_the_normal_ang": [0.03, 0.08, 0.13, 0.16, 0.17, 0.16, 0.13, 0.08, 0.03, 0.01], "gap_on_the_mesh_eV": [2.6, 2.2, 1.9, 1.72, 1.66, 1.69, 1.83, 2.11, 2.49, 2.69], "shortest_distance_across_the_plane_ang": ["N–Ga 1.88", "N–Ga 1.84", "N–Ga 1.81", "N–Ga 1.80", "N–Ga 1.80", "N–Ga 1.80", "N–Ga 1.81", "N–Ga 1.84", "N–Ga 1.88", "N–Ga 1.95"]}, "at_the_highest_point_r2SCAN": {"on_the_coarser_mesh_mJ_per_m2": 1913, "nearest_inequivalent_atoms": [{"element": "N", "height_ang": -2.99, "neighbours_ang": "1 Ga at 1.941, 3 Ga at 1.950", "bader_charge_e": -1.66}, {"element": "Ga", "height_ang": -2.34, "neighbours_ang": "1 N at 1.918, 3 N at 1.950", "bader_charge_e": 1.69}, {"element": "N", "height_ang": -0.42, "neighbours_ang": "2 Ga at 1.799, 1 Ga at 1.918", "bader_charge_e": -1.64}, {"element": "Ga", "height_ang": 0.42, "neighbours_ang": "2 N at 1.799, 1 N at 1.937", "bader_charge_e": 1.61}, {"element": "N", "height_ang": 2.36, "neighbours_ang": "1 Ga at 1.937, 3 Ga at 1.950", "bader_charge_e": -1.66}, {"element": "Ga", "height_ang": 3.01, "neighbours_ang": "1 N at 1.941, 3 N at 1.950", "bader_charge_e": 1.66}], "cell_ang": [[3.184, 0.0, 0.0], [1.592, 2.757, 0.0], [0.0, 0.919, 20.911]], "atoms_ang": ["Ga 1.592 0.919 0.315", "N 1.592 0.919 2.256", "Ga 3.184 1.838 2.910", "N 3.184 1.838 4.851", "Ga 1.592 0.919 5.505", "N 1.592 0.919 7.447", "Ga 3.184 1.838 8.097", "N 3.184 1.838 10.015", "Ga 1.592 1.838 10.852", "N 1.592 1.838 12.789", "Ga 3.184 2.757 13.441", "N 3.184 2.757 15.383", "Ga 1.592 1.838 16.036", "N 1.592 1.838 17.978", "Ga 3.184 2.757 18.632", "N 3.184 2.757 20.573"]}}, "energy_at_the_straight_path's_end_mJ_per_m2": {"r2SCAN": 52.4, "HSE06": 71.1, "PBEsol": 43.4, "LDA": 40.4}, "perfect_crystal_r2SCAN": {"space_group": "P6_3mc (186)", "unstrained_cell_to_which_the_indices_refer": {"a_ang": 3.184, "b_ang": 3.184, "c_ang": 5.184, "alpha": 90.0, "beta": 90.0, "gamma": 120.0}, "bulk_modulus_at_fixed_shape_and_sites_GPa": 197, "unstrained_gap_eV": 2.37, "atoms": [{"element": "Ga", "neighbours_ang": "3 N at 1.946, 1 N at 1.953", "bader_charge_e": 1.67}, {"element": "N", "neighbours_ang": "3 Ga at 1.946, 1 Ga at 1.953", "bader_charge_e": -1.67}]}, "run_times": ["r²SCAN relaxation of the perfect crystal, in the DFT code (4 atoms): 12 s on 8 vCPUs (AMD EPYC).", "a search of paths of slip on the learned potential PET-MAD (12 atoms): 25 s on 16 vCPUs (AMD EPYC).", "r²SCAN single points of the perfect crystal, in the DFT code (16 atoms): 12 s on 8 vCPUs (AMD EPYC).", "r²SCAN relaxations and single points along a slip, in the DFT code, 2 runs (16 atoms): 38 to 202 s each on 16 vCPUs (AMD EPYC).", "HSE06 single points on r²SCAN's structures, in the DFT code (16 atoms): 22 s on one H200.", "PBEsol search for the perfect crystal's volume, in the DFT code (4 atoms): 4 s on 8 vCPUs (AMD EPYC).", "PBEsol single points on r²SCAN's structures, in the DFT code (16 atoms): 19 s on 16 vCPUs (AMD EPYC).", "LDA search for the perfect crystal's volume, in the DFT code (4 atoms): 4 s on 8 vCPUs (AMD EPYC).", "LDA single points on r²SCAN's structures, in the DFT code (16 atoms): 19 s on 16 vCPUs (AMD EPYC)."]}